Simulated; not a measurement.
{"material": "amorphous Ge₃₃Te₆₇", "family": "chalcogenide glasses", "design": {"Ge": 33, "As": 0, "Sb": 0, "Si": 0, "Ga": 0, "chalcogens": {"Te": 100}}, "nominal_atomic_percent": {"Ge": 33, "Te": 67.0}, "method": "One small cell of this glass, which a learned potential quenched from the melt. r²SCAN-D3 in the DFT code relaxed the atoms without spin, in a cell whose volume the potential had set, and HSE06 was run on the result. A gap lies between a cell's highest filled and lowest empty levels at Γ. The gap without tail states leaves about four orbitals per hundred atoms out of each band. The formation energy is from the elements' crystals, with no correction. The quench is many orders of magnitude faster than any real melt's, and the glass has no hydrogen or pores, so a deposited film may be denser or lighter. This composition may crystallise or unmix when it is really melted. In tests r²SCAN-D3 lowered the potential's resting cells by 20 to 75 meV/atom, so the potential's structures are approximate.", "check_against_measurements": "None of these values has been checked against measurements.", "atoms_in_the_cell": {"Ge": 26, "Te": 53}, "shows_crystalline_order": false, "formation_energy_ev_per_atom": 0.053, "r2scan_gap_ev": 0.473, "r2scan_gap_without_tail_states_ev": 0.974, "hse06_gap_ev": 0.695, "hse06_gap_without_tail_states_ev": 1.285, "relaxation": {"converged": true, "steps": 20, "energy_change_ev": -2.947, "largest_force_left_ev_per_angstrom": 0.035}, "structure_from_the_learned_potential": {"cubic_cell_side_angstrom": 13.928, "positions_angstrom": {"Ge": [[5.902, 5.862, 4.643], [7.822, 0.488, 11.981], [13.862, 3.29, 11.779], [13.922, 11.841, 2.545], [2.477, 9.024, 4.167], [13.571, 4.397, 0.277], [12.136, 5.421, 7.895], [8.091, 2.076, 2.576], [11.325, 7.23, 0.947], [12.47, 4.187, 3.938], [6.51, 5.844, 0.623], [10.435, 10.611, 2.371], [6.424, 3.975, 12.955], [7.192, 8.991, 5.863], [1.642, 9.023, 8.085], [10.133, 13.132, 5.068], [7.96, 0.124, 7.735], [2.547, 5.381, 3.181], [10.797, 8.017, 5.178], [1.234, 1.709, 10.073], [6.291, 11.048, 12.282], [5.527, 1.833, 5.065], [7.745, 7.538, 13.175], [6.341, 12.45, 6.737], [1.785, 5.094, 8.771], [12.731, 2.023, 7.077]], "Te": [[1.567, 13.624, 3.617], [3.305, 3.067, 9.29], [6.765, 4.835, 10.504], [0.83, 7.018, 4.413], [6.939, 1.463, 9.73], [0.353, 4.176, 6.664], [6.409, 7.535, 10.914], [1.109, 3.365, 2.277], [10.32, 13.026, 7.773], [8.511, 2.506, 13.59], [3.397, 7.115, 8.315], [2.278, 10.714, 6.168], [8.055, 11.001, 10.32], [10.129, 6.785, 12.506], [12.055, 1.5, 4.612], [4.009, 4.111, 5.221], [13.768, 5.689, 10.466], [5.792, 13.409, 13.255], [13.238, 12.621, 13.911], [3.946, 10.152, 11.576], [3.833, 12.07, 9.566], [0.72, 9.962, 10.364], [7.474, 11.745, 4.523], [5.734, 10.167, 7.855], [4.246, 0.03, 6.44], [11.604, 9.982, 0.149], [7.686, 4.983, 2.837], [5.033, 8.238, 3.721], [3.956, 6.64, 1.018], [4.193, 2.69, 13.298], [5.557, 1.18, 2.557], [11.178, 4.25, 1.489], [11.536, 2.126, 11.261], [12.073, 9.455, 9.435], [0.021, 6.961, 0.269], [12.054, 11.093, 4.422], [0.242, 0.184, 8.152], [1.847, 10.021, 1.736], [2.226, 13.679, 11.514], [7.041, 6.398, 6.87], [10.793, 2.967, 8.686], [2.932, 5.075, 12.727], [3.556, 12.34, 2.201], [8.038, 2.037, 5.847], [9.504, 9.061, 7.26], [10.423, 5.316, 5.564], [1.155, 1.001, 13.834], [13.213, 8.163, 7.186], [11.229, 0.618, 0.606], [9.761, 12.7, 11.662], [9.285, 13.016, 1.911], [7.306, 9.82, 0.41], [9.067, 8.453, 3.054]]}}, "structure_relaxed_by_dft": {"cubic_cell_side_angstrom": 13.928, "positions_angstrom": {"Ge": [[6.193, 5.996, 4.784], [7.826, 0.137, 12.207], [13.831, 3.369, 11.743], [0.023, 11.503, 2.868], [2.517, 9.061, 4.298], [0.09, 4.265, 0.305], [11.896, 5.705, 7.604], [7.93, 1.908, 2.537], [11.605, 7.047, 1.272], [12.649, 4.009, 3.822], [6.658, 5.704, 0.421], [10.036, 10.575, 2.53], [6.572, 3.777, 12.788], [7.154, 9.293, 5.645], [1.523, 9.086, 7.897], [9.618, 13.301, 4.984], [7.765, 0.164, 7.865], [2.656, 5.693, 3.207], [10.895, 7.688, 4.312], [1.31, 1.841, 10.255], [6.128, 10.824, 11.994], [5.348, 2.034, 5.254], [7.938, 7.424, 13.072], [6.105, 12.592, 6.779], [1.604, 5.217, 8.771], [12.806, 2.238, 7.172]], "Te": [[1.349, 13.718, 3.694], [3.279, 3.337, 9.313], [7.211, 4.456, 10.347], [0.471, 7.461, 4.298], [6.757, 1.22, 10.039], [0.241, 4.5, 6.574], [7.017, 7.31, 10.651], [1.614, 3.406, 2.283], [10.1, 13.12, 7.787], [8.496, 2.223, 13.719], [3.26, 7.13, 8.149], [2.152, 10.881, 6.117], [7.885, 11.174, 10.024], [10.358, 6.533, 12.853], [12.126, 1.489, 4.749], [4.087, 4.424, 5.436], [13.726, 5.751, 10.577], [5.76, 13.062, 13.392], [13.407, 12.096, 0.232], [3.679, 10.095, 11.414], [3.551, 12.161, 9.618], [0.586, 10.479, 9.912], [7.135, 12.07, 4.472], [5.747, 10.214, 7.874], [4.0, 0.248, 6.608], [11.501, 9.783, 0.518], [7.916, 4.823, 2.574], [5.003, 8.209, 3.73], [4.105, 6.434, 0.761], [4.33, 2.48, 12.96], [5.21, 1.664, 2.653], [11.568, 3.76, 1.327], [11.61, 1.972, 11.27], [12.188, 8.951, 9.796], [0.216, 6.869, 0.265], [11.258, 11.027, 4.909], [0.322, 0.431, 8.239], [2.311, 10.257, 1.939], [2.006, 13.693, 11.646], [7.39, 6.759, 7.011], [10.858, 2.994, 8.812], [3.326, 4.988, 12.385], [3.692, 12.732, 2.502], [7.754, 2.32, 6.25], [9.808, 9.162, 6.513], [10.439, 5.169, 5.193], [0.922, 0.791, 0.277], [13.068, 8.331, 7.049], [12.011, 0.697, 0.871], [9.739, 12.434, 11.812], [9.291, 12.957, 1.818], [7.196, 9.713, 0.142], [8.593, 8.338, 2.935]]}}, "run_times": ["a learned potential's quench at 0.5 K/ps in LAMMPS, 4 melts to a run, 4 runs (400 atoms): 6,511 to 6,773 s each on 4 vCPUs (AMD EPYC, Intel Xeon).", "a learned potential's quench of 6 small cells in LAMMPS (79 atoms): 164 s on 4 vCPUs (AMD EPYC).", "r²SCAN-D3 relaxation, 6 runs (79 to 81 atoms): 181 to 381 s each on 16 vCPUs (AMD EPYC, Intel Xeon).", "r²SCAN-D3 single point, 6 runs (79 to 81 atoms): 9 to 18 s each on 16 vCPUs (AMD EPYC, Intel Xeon).", "HSE06 single point, 6 runs (79 to 81 atoms): 30 to 88 s each on 16 vCPUs (AMD EPYC, Intel Xeon)."]}